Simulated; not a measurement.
{"property": "nucleation of a metal on a surface: a small cluster, flat against heaped", "metal": "W", "atoms": 2, "substrate": "bare IrO₂(110)", "series": ["W clusters on bare IrO₂(110), by the number of atoms", "Clusters of 2 atoms on bare IrO₂(110), by the metal", "Clusters of 2 W atoms, by the substrate"], "slab": "The slab was cut from the bulk crystal, with 3 trilayers. The lowest is held at the bulk's places. Its cell has 108 atoms. This thin slab shears by about 0.2 Å across its rows, which a thick one may not.", "method": "Plane-wave PAW DFT, with a dipole correction, a 3×3 k-mesh and 0.15 eV of Gaussian smearing, from which the energies are extrapolated to none. r²SCAN+rVV10 (cutoff 570 eV) chose the structures. RPBE (510 eV) and PBEsol (510 eV) relaxed those again wherever they give a value, with no wider search. All are on r²SCAN+rVV10's lattice. In the DFT code each final energy had a search for lower electronic states with collinear spins, which doesn't try every magnetic order. There is no spin–orbit, zero-point or thermal term, and no vibrations were calculated. The free atom is in each method's lowest state, which needn't be the real atom's.", "search": "The learned potentials PET-MAD-S v1.6.0 and PET-OMat-S v1.0.0 (with D3) and a third one relaxed 350 random, grown and altered starts, and any that split or came within 4.3 Å of its periodic image was dropped. r²SCAN+rVV10 at 450 eV on a 2×2 k-mesh shifted off Γ began to relax 14 of their low structures, and went on with 5, of which 3 had the full settings. A potential also chose some of the relaxations' steps, but every structure here ends on DFT's own forces (at most 0.06 eV/Å, or 0.08 in the other relaxed methods).", "definitions": "A cluster is heaped if an atom sits on top of others, or stands over 1.2 Å above one and clearly further from the slab, so an upright one counts. Any other is called flat, and can be tilted, puckered or even three-dimensional. Either may be a saddle. One under which a bond of the slab has parted counts apart, as reacted. Reactions, alloying and defects weren't searched for. But for their difference, the energies are of the lower of flat and heaped, and a positive binding is a gain.", "known_errors": "This method missed our own marks against measurements. In r²SCAN+rVV10, dimers' binding on metals had a median error of 47% (0.09 eV; always guessing the measured median gives 34%), too strong in 6 of 14, with the right sign in 10 of 11 changes over 0.1 eV. Lone atoms' binding, nearly all on metals, had a median error of 26% (0.53 eV; always guessing the measured median gives 15%), too strong in 21 of 26, with the right sign in 48 of 62 changes over 0.1 eV. Whether the flat cluster of six is the lower gave the observed wetting in 50 of 59 pairs, and wrongly said 'wets' in 9 and 'does not wet' in 0, while guessing that metals alone are wetted gets 50. No nitride, silica or passivated face was among these. A search of twice the effort from another seed, on 25 random pairs of this sort, ended over 0.1 eV lower for 8 of 129 structures and as much higher for 1 (by at most 1.2 eV, or 11% of that one's binding against free atoms). It found 6 forms that the first hadn't, and missed 3. With a denser mesh (and a metal one layer thicker) or a wider sheet, the binding per atom of 12 clusters of four against free atoms moved by at most 0.09 eV (2%). Heaped less flat moved by at most 0.11 eV (10% of its mean size), but for one case whose new search missed the lowest heap, by 2.0 eV.", "doubts": ["Some of these results are doubtful; see the notes after them."], "energies_eV": {"binding per atom, against lone adatoms": {"r²SCAN+rVV10": 0.44}, "binding of the last atom, against a lone adatom": {"r²SCAN+rVV10": 0.88}, "energy per atom over the bulk metal": {"r²SCAN+rVV10": 1.04, "RPBE": 1.26, "PBEsol": 1.25}, "binding per atom, against free atoms": {"r²SCAN+rVV10": 7.32, "RPBE": 6.4, "PBEsol": 7.89}}, "forms_not_found": {"heaped": "Of the heaped structures that r²SCAN+rVV10 followed, 2 became flat."}, "structures_in_r²SCAN+rVV10": {"surface_cell_ang": [[11.4, 0.0], [-4.37, 10.52]], "flat": {"shape": "a line", "raised_atoms": 0, "distances_between_neighbours_ang": [2.57], "each_atom's_nearest_in_the_slab_ang": ["O 1.96, O 2.08, O 2.08", "O 1.95, O 2.06, O 2.06"], "heights_over_the_clean_slab's_highest_atom_but_H_ang": [0.46, 0.48], "largest_move_of_a_slab_atom_but_H_ang": 0.46, "bader_charge_e": 3.02, "atoms'_Hirshfeld_moments_muB": [0.0, 0.0], "moment_of_the_cell_muB": 0.7, "work_function_eV": 4.94, "binding_within_the_cluster_lifted_off_and_frozen_eV": 2.71, "binding_of_that_frozen_cluster_to_the_slab_eV": 11.92, "distance_to_its_periodic_image_ang": 10.1, "atoms_from_its_middle_ang": ["W -0.71 -1.07 -0.01", "W 0.71 1.07 0.01"], "nearest_slab_atoms_ang": ["O 0.67 1.01 -1.94", "O -0.68 -1.01 -1.97", "O 0.34 3.07 -0.31", "O 2.71 1.49 -0.31", "O -2.72 -1.52 -0.33", "O -0.36 -3.10 -0.33", "Ir 1.80 2.69 -1.71", "Ir -1.80 -2.70 -1.73", "Ir -1.36 0.90 -1.64", "Ir 1.35 -0.91 -1.64"]}}, "lone_adatom": {"binding_against_the_free_atom_eV": {"r²SCAN+rVV10": 6.88}, "in_r²SCAN+rVV10": {"each_atom's_nearest_in_the_slab_ang": ["O 1.78, O 1.96, O 2.03"], "heights_over_the_clean_slab's_highest_atom_but_H_ang": [0.43], "largest_move_of_a_slab_atom_but_H_ang": 1.05, "bader_charge_e": 1.9, "atoms'_Hirshfeld_moments_muB": [0.8], "moment_of_the_cell_muB": 1.6, "work_function_eV": 5.52}}, "free_atom's_unpaired_electrons": {"r²SCAN+rVV10": 6.0, "RPBE": 6.0, "PBEsol": 6.0}, "bulk_metal_cohesive_energy_eV": {"r²SCAN+rVV10": 8.35, "RPBE": 7.66, "PBEsol": 9.14}, "clean_slab_in_r²SCAN+rVV10": {"work_function_eV": 6.09}, "notes_on_the_results": {"doubts": ["Under the lone adatom, a slab atom over 4.5 Å away moved by 0.5 Å, so its energy may include a change of the surface itself.", "With 1 W a reacted structure lies lower in r²SCAN+rVV10, so the intact ones that the energies use are only metastable."]}, "run_times": ["relaxations with a learned potential, and not DFT, 4 runs (109 to 110 atoms): 1 to 16 s each on one shared H100.", "search for a cluster's structures on the learned potential PET-MAD-S v1.6.0, 2 runs (109 to 110 atoms): 348 to 1,220 s each on 8 vCPUs (AMD EPYC).", "search for a cluster's structures on the learned potential PET-OMat-S v1.0.0, 2 runs (109 to 110 atoms): 184 to 980 s each on 8 vCPUs (AMD EPYC).", "r²SCAN+rVV10 points of a first look at a cluster, in the DFT code, 8 runs (109 to 110 atoms): 188 to 529 s each on 16 vCPUs (AMD EPYC, AMD EPYC 9755, Intel Xeon).", "r²SCAN+rVV10 points of a first look at a cluster (first steps chosen on PET-MAD-S v1.6.0, corrected to them), in the DFT code, 5 runs (109 to 110 atoms): 157 to 379 s each on 16 vCPUs (AMD EPYC, AMD EPYC 9755, Intel Xeon).", "r²SCAN+rVV10 points of a first look at a cluster (first steps chosen on PET-OMat-S v1.0.0, corrected to them), in the DFT code, 10 runs (109 to 110 atoms): 170 to 517 s each on 16 vCPUs (AMD EPYC, AMD EPYC 9755, Intel Xeon, Intel Xeon 6975P-C).", "r²SCAN+rVV10 points that relax a cluster (first steps chosen on PET-OMat-S v1.0.0, corrected to them), in the DFT code, 5 runs (109 to 110 atoms): 359 to 1,714 s each on 16 vCPUs (AMD EPYC).", "r²SCAN+rVV10 points that relax a cluster, in the DFT code (110 atoms): 179 s on 8 vCPUs (AMD EPYC).", "r²SCAN+rVV10 points that relax a cluster, with the search for lower states (first steps chosen on PET-OMat-S v1.0.0, corrected to them), in the DFT code, 3 runs (109 to 110 atoms): 2,202 to 5,453 s each on 32 vCPUs (AMD EPYC, Intel Xeon).", "r²SCAN+rVV10 points that relax a cluster, with the search for lower states (first steps chosen on PET-MAD-S v1.6.0, corrected to them), in the DFT code (110 atoms): 2,401 s on 32 vCPUs (AMD EPYC).", "RPBE points that relax a cluster, with the search for lower states (first steps chosen on PET-MAD-S v1.6.0, corrected to them), in the DFT code (110 atoms): 643 s on 32 vCPUs (Intel Xeon).", "PBEsol points that relax a cluster, with the search for lower states (first steps chosen on PET-MAD-S v1.6.0, corrected to them), in the DFT code (110 atoms): 316 s on 32 vCPUs (AMD EPYC).", "r²SCAN+rVV10 single points of a cluster lifted off its slab, with the search for lower states, in the DFT code (2 atoms): 101 s on 8 vCPUs (AMD EPYC).", "r²SCAN+rVV10 relaxation of a clean slab (108 atoms): 4,514 s on 16 vCPUs (AMD EPYC 9755).", "test of whether clusters break a slab's bonds, on the learned potential PET-MAD-S v1.6.0 (112 atoms): 347 s on 4 vCPUs (AMD EPYC).", "test of whether clusters break a slab's bonds, on the learned potential PET-OMat-S v1.0.0 (112 atoms): 221 s on 4 vCPUs (AMD EPYC).", "drawing of a cluster's random starts, 14 runs (109 to 114 atoms): 3 to 5 s each on 4 vCPUs (AMD EPYC, Intel Xeon).", "r²SCAN+rVV10 points that relax a cluster, in the DFT code (109 atoms): 1,799 s on 16 vCPUs (Intel Xeon).", "r²SCAN+rVV10 points that relax a cluster, with the search for lower states, in the DFT code (109 atoms): 2,050 s on 32 vCPUs (AMD EPYC).", "RPBE relaxation of a clean slab, 2 runs (108 atoms): 358 to 567 s each on 16 vCPUs (AMD EPYC, Intel Xeon).", "RPBE points that relax a cluster, with the search for lower states (first steps chosen on PET-OMat-S v1.0.0, corrected to them), in the DFT code (109 atoms): 1,069 s on 32 vCPUs (AMD EPYC).", "PBEsol relaxation of a clean slab, 2 runs (108 atoms): 120 to 948 s each on 16 vCPUs (Intel Xeon, Intel Xeon 6975P-C).", "PBEsol points that relax a cluster, with the search for lower states (first steps chosen on PET-OMat-S v1.0.0, corrected to them), in the DFT code (109 atoms): 878 s on 32 vCPUs (AMD EPYC).", "r²SCAN+rVV10 single point of a clean slab, with the search for lower states, in the DFT code (108 atoms): 3,350 s on 16 vCPUs (Intel Xeon).", "r²SCAN+rVV10 states of a free atom in the DFT code (1 atoms): 43 s on 8 vCPUs (AMD EPYC).", "r²SCAN+rVV10 relaxation of a bulk metal in the DFT code (1 atoms): 11 s on 8 vCPUs (AMD EPYC).", "RPBE single point of a clean slab, with the search for lower states, in the DFT code (108 atoms): 561 s on 16 vCPUs (AMD EPYC).", "RPBE states of a free atom in the DFT code (1 atoms): 16 s on 8 vCPUs (AMD EPYC).", "RPBE relaxation of a bulk metal in the DFT code (1 atoms): 8 s on 8 vCPUs (AMD EPYC).", "PBEsol single point of a clean slab, with the search for lower states, in the DFT code (108 atoms): 1,038 s on 16 vCPUs (Intel Xeon Platinum 8488C).", "PBEsol states of a free atom in the DFT code (1 atoms): 14 s on 8 vCPUs (AMD EPYC).", "PBEsol relaxation of a bulk metal in the DFT code (1 atoms): 8 s on 8 vCPUs (AMD EPYC)."]}